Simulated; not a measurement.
{"series": "Selective deposition: each precursor on a layer of SiMe₃(NMe₂) [(dimethylamino)trimethylsilane] on amorphous Si₂N₂O with 1.7 NH₂, 3.4 OH and 3.4 NH per nm²", "what_changes": "the precursor", "about": "These values are gathered from the members' own records, and the series may have further members that aren't given here. A pair of members is compared in the methods that have both. The methods disagree on it if two put it in opposite orders, each by more than any stated margin, and it's otherwise too close to tell if one is within that margin. Signs are counted likewise. A percentage is null where the mean size is within the margin. Agreement between methods doesn't show that they're right.", "quantities": [{"quantity": "the whole precursor's adsorption energy on the full layer, in eV", "methods_and_checks": ["Plane-wave PAW DFT on slabs in the DFT code. Learned potentials proposed the structures, r²SCAN+rVV10 converged them, and any other method is a single point on those. Energies have no zero-point terms. Each member has the fastest of its searched reactions, by transition-state theory at 250 °C and 10 Pa, so the sort can change along the series. A product can fall back until its by-product leaves, or until a further step uses it up, which is assumed to take a second. An H atom that splits off an arriving molecule on a metal is assumed not to return. The layer is one packing in a small periodic cell, on an ideal slab, and a missing molecule repeats in every cell. A real layer has a range of gaps, and boundaries and dirt, and can spread aside to make room. A co-reactant can also change it, as by hydrolysing a silane's remaining ligands. So these numbers don't say whether a real film grows. No barrier in a layer has been checked against a measurement. Forty cases on layers were searched again, from another seed and with twice the effort. In r²SCAN+rVV10, 76 bound states moved by 0.06 eV on average (5% of the binding), and three were lower by 0.2 to 0.9 eV. 126 reactions' tops moved by 0.15 eV (13% of their mean distance from the gas's level): 12 were lower by 0.2 to 1.3 eV, and 14 higher by 0.2 to 1.0. So the fastest rate at 250 °C moved over a hundredfold on 17 of 75 faces. Both searches share their potentials and their rules for sites, and can miss the same path. These are calculated steps on ideal slabs, and no forecast of whether or where a film grows, even where the methods agree. A rule that we built on such steps called 22 of 50 published cases of selective deposition rightly (44%), where always saying “no selectivity” gets 25."], "members": [{"member": "Hf(NMe₂)₄ [tetrakis(dimethylamido)hafnium]", "r²SCAN+rVV10": -0.69, "rev-vdW-DF2": -0.54, "optB88-vdW": -0.94, "HSE06-D3(BJ)": -0.71, "ωB97M-V": -0.84}, {"member": "HfCl₄ [hafnium tetrachloride]", "r²SCAN+rVV10": -0.54, "rev-vdW-DF2": -0.27, "optB88-vdW": -0.56, "HSE06-D3(BJ)": -0.68, "ωB97M-V": -0.79}, {"member": "MoCl₅ [molybdenum pentachloride]", "r²SCAN+rVV10": -0.58, "rev-vdW-DF2": -0.53, "optB88-vdW": -0.75, "HSE06-D3(BJ)": -0.53}, {"member": "MoO₂Cl₂ [dichlorodioxomolybdenum]", "r²SCAN+rVV10": -0.47, "rev-vdW-DF2": -0.37, "optB88-vdW": -0.55, "HSE06-D3(BJ)": -0.56}, {"member": "Ru(EtCp)₂ [bis(ethylcyclopentadienyl)ruthenium]", "r²SCAN+rVV10": -0.68, "rev-vdW-DF2": -0.59, "optB88-vdW": -0.88, "HSE06-D3(BJ)": -0.71, "ωB97M-V": -0.79}]}, {"quantity": "the energy of the fastest reaction's top on the full layer, from the reactants, in eV", "methods_and_checks": ["Plane-wave PAW DFT on slabs in the DFT code. Learned potentials proposed the structures, r²SCAN+rVV10 converged them, and any other method is a single point on those. Energies have no zero-point terms. Each member has the fastest of its searched reactions, by transition-state theory at 250 °C and 10 Pa, so the sort can change along the series. A product can fall back until its by-product leaves, or until a further step uses it up, which is assumed to take a second. An H atom that splits off an arriving molecule on a metal is assumed not to return. The layer is one packing in a small periodic cell, on an ideal slab, and a missing molecule repeats in every cell. A real layer has a range of gaps, and boundaries and dirt, and can spread aside to make room. A co-reactant can also change it, as by hydrolysing a silane's remaining ligands. So these numbers don't say whether a real film grows. No barrier in a layer has been checked against a measurement. Forty cases on layers were searched again, from another seed and with twice the effort. In r²SCAN+rVV10, 76 bound states moved by 0.06 eV on average (5% of the binding), and three were lower by 0.2 to 0.9 eV. 126 reactions' tops moved by 0.15 eV (13% of their mean distance from the gas's level): 12 were lower by 0.2 to 1.3 eV, and 14 higher by 0.2 to 1.0. So the fastest rate at 250 °C moved over a hundredfold on 17 of 75 faces. Both searches share their potentials and their rules for sites, and can miss the same path. These are calculated steps on ideal slabs, and no forecast of whether or where a film grows, even where the methods agree. A rule that we built on such steps called 22 of 50 published cases of selective deposition rightly (44%), where always saying “no selectivity” gets 25."], "members": [{"member": "Hf(NMe₂)₄ [tetrakis(dimethylamido)hafnium]", "note": "N–H* + Hf(NMe₂)₄ → N–Hf(NMe₂)₃* + HNMe₂.", "r²SCAN+rVV10": 1.3, "rev-vdW-DF2": 1.49, "optB88-vdW": 1.09, "HSE06-D3(BJ)": 1.39, "ωB97M-V": 1.14}, {"member": "HfCl₄ [hafnium tetrachloride]", "note": "O–[C₃H₉Si]* + HfCl₄ → O–HfCl₃* + [C₃H₉Si]Cl, where the inhibitor's group is in square brackets.", "r²SCAN+rVV10": 1.4, "rev-vdW-DF2": 1.57, "optB88-vdW": 1.36, "HSE06-D3(BJ)": 1.27, "ωB97M-V": 1.13}, {"member": "MoCl₅ [molybdenum pentachloride]", "note": "N–H* + MoCl₅ → N–MoCl₄* + HCl.", "r²SCAN+rVV10": 0.01, "rev-vdW-DF2": 0.2, "optB88-vdW": -0.01, "HSE06-D3(BJ)": -0.14}, {"member": "MoO₂Cl₂ [dichlorodioxomolybdenum]", "note": "O–H* + MoO₂Cl₂ → O–MoO₂Cl* + HCl.", "r²SCAN+rVV10": 0.86, "rev-vdW-DF2": 1.12, "optB88-vdW": 0.91, "HSE06-D3(BJ)": 0.82}, {"member": "Ru(EtCp)₂ [bis(ethylcyclopentadienyl)ruthenium]", "note": "N–H* + Ru(EtCp)₂ → N–Ru(EtCp)* + EtCpH. Its top is a constrained structure, and no saddle.", "r²SCAN+rVV10": 2.83, "rev-vdW-DF2": 2.95, "optB88-vdW": 2.64, "HSE06-D3(BJ)": 3.01, "ωB97M-V": 2.85}]}, {"quantity": "the whole precursor's adsorption energy on the layer with one molecule missing, in eV", "methods_and_checks": ["Plane-wave PAW DFT on slabs in the DFT code. Learned potentials proposed the structures, r²SCAN+rVV10 converged them, and any other method is a single point on those. Energies have no zero-point terms. Each member has the fastest of its searched reactions, by transition-state theory at 250 °C and 10 Pa, so the sort can change along the series. A product can fall back until its by-product leaves, or until a further step uses it up, which is assumed to take a second. An H atom that splits off an arriving molecule on a metal is assumed not to return. The layer is one packing in a small periodic cell, on an ideal slab, and a missing molecule repeats in every cell. A real layer has a range of gaps, and boundaries and dirt, and can spread aside to make room. A co-reactant can also change it, as by hydrolysing a silane's remaining ligands. So these numbers don't say whether a real film grows. No barrier in a layer has been checked against a measurement. Forty cases on layers were searched again, from another seed and with twice the effort. In r²SCAN+rVV10, 76 bound states moved by 0.06 eV on average (5% of the binding), and three were lower by 0.2 to 0.9 eV. 126 reactions' tops moved by 0.15 eV (13% of their mean distance from the gas's level): 12 were lower by 0.2 to 1.3 eV, and 14 higher by 0.2 to 1.0. So the fastest rate at 250 °C moved over a hundredfold on 17 of 75 faces. Both searches share their potentials and their rules for sites, and can miss the same path. These are calculated steps on ideal slabs, and no forecast of whether or where a film grows, even where the methods agree. A rule that we built on such steps called 22 of 50 published cases of selective deposition rightly (44%), where always saying “no selectivity” gets 25."], "members": [{"member": "Hf(NMe₂)₄ [tetrakis(dimethylamido)hafnium]", "r²SCAN+rVV10": -0.83, "rev-vdW-DF2": -0.75, "optB88-vdW": -1.13, "HSE06-D3(BJ)": -0.92, "ωB97M-V": -0.94}, {"member": "HfCl₄ [hafnium tetrachloride]", "r²SCAN+rVV10": -1.13, "rev-vdW-DF2": -0.83, "optB88-vdW": -1.1, "HSE06-D3(BJ)": -1.25, "ωB97M-V": -1.28}, {"member": "MoCl₅ [molybdenum pentachloride]", "r²SCAN+rVV10": -0.73, "rev-vdW-DF2": -0.61, "optB88-vdW": -0.9, "HSE06-D3(BJ)": -0.75}, {"member": "MoO₂Cl₂ [dichlorodioxomolybdenum]", "r²SCAN+rVV10": -1.17, "rev-vdW-DF2": -0.89, "optB88-vdW": -1.14, "HSE06-D3(BJ)": -1.27}, {"member": "Ru(EtCp)₂ [bis(ethylcyclopentadienyl)ruthenium]", "r²SCAN+rVV10": -0.78, "rev-vdW-DF2": -0.64, "optB88-vdW": -0.98, "HSE06-D3(BJ)": -0.81, "ωB97M-V": -0.91}]}, {"quantity": "the energy of the fastest reaction's top on the layer with one molecule missing, from the reactants, in eV", "methods_and_checks": ["Plane-wave PAW DFT on slabs in the DFT code. Learned potentials proposed the structures, r²SCAN+rVV10 converged them, and any other method is a single point on those. Energies have no zero-point terms. Each member has the fastest of its searched reactions, by transition-state theory at 250 °C and 10 Pa, so the sort can change along the series. A product can fall back until its by-product leaves, or until a further step uses it up, which is assumed to take a second. An H atom that splits off an arriving molecule on a metal is assumed not to return. The layer is one packing in a small periodic cell, on an ideal slab, and a missing molecule repeats in every cell. A real layer has a range of gaps, and boundaries and dirt, and can spread aside to make room. A co-reactant can also change it, as by hydrolysing a silane's remaining ligands. So these numbers don't say whether a real film grows. No barrier in a layer has been checked against a measurement. Forty cases on layers were searched again, from another seed and with twice the effort. In r²SCAN+rVV10, 76 bound states moved by 0.06 eV on average (5% of the binding), and three were lower by 0.2 to 0.9 eV. 126 reactions' tops moved by 0.15 eV (13% of their mean distance from the gas's level): 12 were lower by 0.2 to 1.3 eV, and 14 higher by 0.2 to 1.0. So the fastest rate at 250 °C moved over a hundredfold on 17 of 75 faces. Both searches share their potentials and their rules for sites, and can miss the same path. These are calculated steps on ideal slabs, and no forecast of whether or where a film grows, even where the methods agree. A rule that we built on such steps called 22 of 50 published cases of selective deposition rightly (44%), where always saying “no selectivity” gets 25."], "members": [{"member": "Hf(NMe₂)₄ [tetrakis(dimethylamido)hafnium]", "note": "O–H* + Hf(NMe₂)₄ → O–Hf(NMe₂)₃* + HNMe₂.", "r²SCAN+rVV10": -0.33, "rev-vdW-DF2": 0.02, "optB88-vdW": -0.48, "HSE06-D3(BJ)": -0.27, "ωB97M-V": -0.45}, {"member": "HfCl₄ [hafnium tetrachloride]", "note": "O–H* + HfCl₄ → O–HfCl₃* + HCl. It rises to its products."}, {"member": "MoCl₅ [molybdenum pentachloride]", "note": "O–H* + MoCl₅ → O–MoCl₄* + HCl.", "r²SCAN+rVV10": -0.21, "rev-vdW-DF2": 0.0, "optB88-vdW": -0.31, "HSE06-D3(BJ)": -0.34}, {"member": "MoO₂Cl₂ [dichlorodioxomolybdenum]", "note": "O–H* + MoO₂Cl₂ → O–MoO₂Cl* + HCl.", "r²SCAN+rVV10": -0.65, "rev-vdW-DF2": -0.47, "optB88-vdW": -0.67, "HSE06-D3(BJ)": -0.74}, {"member": "Ru(EtCp)₂ [bis(ethylcyclopentadienyl)ruthenium]", "note": "N–H* + Ru(EtCp)₂ → N–Ru(EtCp)* + EtCpH.", "r²SCAN+rVV10": 2.09, "rev-vdW-DF2": 2.14, "optB88-vdW": 1.73, "HSE06-D3(BJ)": 2.25, "ωB97M-V": 2.4}]}]}